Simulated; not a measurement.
{"formula": "Sc(SeO3)Br", "space_group": "Pnma", "property": "Bader charges", "method": {"name": "r²SCAN, with Bader's analysis of the density", "program": "our DFT code", "known_error": "In our tests on over 100 crystals, our DFT code's and VASP's mean charges of an element differed by 0.01 e in the median, and by about 0.3 e at most, in perchlorates, where our DFT code's match a calculation with all the electrons."}, "notes": ["A Bader charge is not an oxidation state: in a salt it's usually smaller, and in an alloy it also counts how the atoms share the space.", "Our own script averages the atoms' charges, and gives any maximum of the density on a bond between two like atoms of a non-metal or metalloid to those atoms.", "The remaining notes are on the crystal's structure and ground state.", "The gap in r²SCAN is typically 20 to 30% too narrow, by our tests."], "structure": {"cell": {"a": 7.283, "b": 6.526, "c": 8.604}, "sites": [["Sc", "4c", 0.0948, 0.25, 0.0273], ["Se", "4c", 0.2141, 0.25, 0.6363], ["Br", "4c", 0.4379, 0.25, 0.1807], ["O", "4c", 0.2497, 0.25, 0.8291], ["O", "8d", 0.1303, 0.5674, 0.0723]], "relaxed_in": "r²SCAN", "starting_structure": "a guess, made by putting other elements into another crystal's structure, and relaxing or resizing it with learned potentials"}, "values": {"mean_charges_e": {"Sc": 2.13, "Se": 2.13, "Br": -0.69, "O": -1.19}, "mean_basin_volumes_Å3": {"Sc": 8.9, "Se": 15.1, "Br": 34.8, "O": 14.5}}, "ground_state": {"method": "r²SCAN", "program": "our DFT code", "energy_above_hull_meV_per_atom": 0, "magnetic_order": "none"}, "run_times": {"this_property": ["Our DFT code, r²SCAN single point with Bader charges (24 atoms, 96 k-points): 8 s on 16 vCPUs (AMD EPYC)."]}}